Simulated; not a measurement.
{"what": "One Ar atom of 50 eV hits bare Si(100), with buckled dimers (p(2×2)), at 30° from the normal, as an ion from a plasma would", "aimed_at": "point 2 of an evenly scattered sequence, travelling at 36° from the x axis", "series": "Other records change one of the energy, the projectile, the angle, the aim and the surface.", "method": "Born–Oppenheimer dynamics on r²SCAN forces from plane-wave PAW DFT in VASP, at a cutoff of 400 eV, with the PAW files Si_GW, H_GW and Ar_GW, the Γ point, Gaussian smearing of 0.08 eV and no dipole correction. Our script moved the atoms by velocity Verlet, with a varying time step. The slab was relaxed in r²SCAN, to forces of 0.04 eV/Å, and starts at rest, with no thermal or zero-point motion. The Ar arrives as a neutral atom with 50 eV far from the surface, and stands for an ion that has been neutralised on its way in. The atoms at the slab's back are on weak springs, with friction and a mass of at least 16 daltons, so that they take up the shock as a deep solid would. Atoms over 6.1 Å to the side of the first contact have a weaker friction, which takes up what would have spread sideways, unless the projectile has touched them or they're off their sites. Spin-polarised states are tried as atoms come loose. They're also tried every 70 steps while a bond is broken. If a trial's state is lower, and the atom or group that gains the moment is loose, that gets the difference back as motion, having been pulled back by too high a state. Otherwise the difference is lost. Whatever comes clear of the slab is taken out of the cell, and its energy is corrected for the rest of its way by calculating it and the slab apart. The run ends 60 fs after the last atom had 1 eV or was on its way out, or at a limit of time or steps. It goes on for up to 510 fs after the hardest collision while a halogen, or a projectile heavier than He, is driven in and most of the energy is potential, since it may then rebound. If a bond has changed, an atom other than H is over 2 Å from its place, or the slab has gained or lost an atom, it's then relaxed with its back held, which is a sudden quench.", "surface": "The slab was cut from the bulk crystal, with 7 atomic layers and an H-capped back. The lowest 2 layers and their H are held. The p(2×2) buckling stands in for the real face's closely related c(4×2). For this impact it was repeated sideways, to 2 times the area and thickened by 2.7 Å of its crystal. The cell is Si₁₄₄H₃₂, over 236 Å², and 11.9 Å thick. Here only 64 atoms count as its back, and the rest are free.", "known_errors": "This is one trajectory, and no yield or mean. The first collision changes smoothly with the aim and the energy, but what leaves and what damage stays can change wholly with a shift of a few tenths of an Å, as a real surface's vibrations would bring. The surface is undamaged, where one under a plasma is soon disordered. The electrons stay in their ground state, so an ion's neutralisation energy and any heating of the electrons are left out. Along the part of its path that lies no more than 1 Å outside the slab, Lindhard and Scharff's formula puts the projectile's loss to them at 1.4 eV (3% of its energy), which is only a rough guide for so slow an atom. The usual cells' sizes and frictions were tested with the learned potential NEP89 and a ZBL repulsion, on 780 impacts of Ar at 25 to 75 eV on 13 surfaces, against cells of about 800 to 1,500 atoms, which for the amorphous ones were wider but no deeper. The projectile's fate was the same in 97%, and the energy that it kept differed by a mean 0.4% of the impact's. Where either cell lost an atom off its top, both lost as many in about 70%. The counts of broken bonds differed by 28% of their mean. This sort of impact hasn't been checked against measurements.", "depths": "Depths count down from the host's top, which is the highest atom of its own elements in the slab at rest, outside any loose molecule, and are negative above that. Bonds are judged by distance.", "first_atoms_near_the_line_of_flight_in_r²SCAN": [{"atom": "Si", "depth_Å": 0.71, "off_the_line_by_Å": 0.4, "bonded_to": "3 Si", "its_shortest_bond_Å": 2.32}, {"atom": "Si", "depth_Å": 1.45, "off_the_line_by_Å": 1.33, "bonded_to": "4 Si", "its_shortest_bond_Å": 2.33}, {"atom": "Si", "depth_Å": 2.98, "off_the_line_by_Å": 1.01, "bonded_to": "4 Si", "its_shortest_bond_Å": 2.33}, {"atom": "Si", "depth_Å": 4.31, "off_the_line_by_Å": 1.49, "bonded_to": "4 Si", "its_shortest_bond_Å": 2.33}], "outcome_in_r²SCAN": "The Ar is reflected, and keeps 6.80 eV (13.6% of its energy). Nothing else leaves within 397 fs. The impact reaches the slab's back, so the slab wasn't relaxed.", "the_trajectory_in_r²SCAN": {"fs": 397, "steps": 196, "the_projectile's_greatest_depth_Å": -0.04, "its_closest_approaches_Å": {"Si": 1.35}, "falls_to_a_lower_electronic_state": ["0.13 eV at 70 fs"], "what_came_clear": [{"what": "Ar", "through": "the top", "clear_after_fs": 202, "kinetic_energy_far_away_eV": 6.8, "degrees_from_the_normal": 53, "turned_by_degrees": 109, "cost_of_the_rest_of_its_way_when_taken_out_eV": 0.01}], "greatest_kinetic_energy_of_one_of_the_slab's_atoms_eV": {"Si": {"in_the_trajectory": 34.21, "from_a_head-on_collision_of_two_free_atoms": 48.48}}, "where_the_energy_is_at_the_end_eV": {"the_motion_of_all_that_left": 6.8, "the_motion_of_all_that_stayed": 6.27, "potential_energy": 12.24, "taken_up_by_friction": 24.46, "lost_in_changes_of_electronic_state": 0.16, "lost_by_the_total's_error": 0.06}, "some_steps": {"columns": ["fs", "the projectile's depth, Å", "its kinetic energy, eV", "its nearest atom, Å", "the slab's kinetic energy, eV", "the potential energy, eV"], "rows": [[0.8, -3.29, 50.0, "Si 3.81", 0.0, -0.01], [5.0, -2.73, 49.99, "Si 3.52", 0.0, 0.01], [9.2, -2.16, 49.92, "Si 3.20", 0.0, 0.11], [13.4, -1.6, 49.45, "Si 2.56", 0.0, 0.61], [17.6, -1.04, 47.24, "Si 1.93", 0.03, 2.78], [22.2, -0.5, 30.17, "Si 1.40", 2.96, 16.98], [23.2, -0.4, 22.46, "Si 1.35", 7.21, 20.62], [30.0, -0.15, 8.78, "Si 2.01", 34.5, 6.75], [73.4, -0.25, 6.23, "Si 2.72", 24.65, 18.84], [121.5, -1.27, 6.54, "Si 2.68", 7.74, 25.61], [156.0, -2.3, 6.64, "Si 3.22", 7.5, 22.96], [201.6, -3.85, 6.81, "Si 4.23", 8.33, 18.95], [243.5, null, null, null, 7.71, 17.38], [369.5, null, null, null, 6.53, 12.73]]}}, "the_hardest_collision": {"about": "The step with the greatest force on the projectile, before anything had left. Its potential energy counts from the slab at rest and the projectile far away, and is a single point in each method on r²SCAN's structures. ", "fs": 23.2, "depth_Å": -0.4, "nearest_atom": "Si", "distance_Å": 1.35, "r²SCAN_force_eV_per_Å": 81.7, "the_projectile's_kinetic_energy_eV": 22.46, "potential_energy_eV": {"r²SCAN": 20.62, "r²SCAN+rVV10": 20.49, "PBEsol": 20.07, "RPBE": 21.21, "HSE06": 20.65}, "the_methods'_spread": "1.14 eV, which is 2% of the impact's energy"}, "starting_structure": {"about": "36 atoms at and beneath the first contact, relaxed in r²SCAN. All places are in Cartesian Å, with x and y from the aim, and z from the host's top. The line of flight crosses x = y = 0 at z = 1.99.", "cell": [[10.872, 10.872, 0.0], [-10.872, 10.872, 0.0], [0.0, 0.0, 25.9]], "r²SCAN_gap_on_these_k-points_eV": 0.43, "atoms": ["Si 2.77 -1.06 0.00", "Si -2.66 4.38 0.00", "Si -1.76 -1.96 -0.01", "Si 3.68 3.47 -0.01", "Si -0.20 -3.52 -0.70", "Si 5.25 1.91 -0.71", "Si -5.63 1.91 -0.71", "Si 1.21 0.50 -0.71", "Si 4.44 -0.15 -1.43", "Si -1.00 5.29 -1.43", "Si -1.00 -5.59 -1.43", "Si 1.86 -2.72 -1.43", "Si -3.57 2.72 -1.44", "Si -0.84 -0.31 -1.45", "Si 2.03 2.56 -1.45", "Si -3.41 -2.88 -1.45", "Si 0.51 3.92 -2.67", "Si 3.23 -4.23 -2.67", "Si -2.21 1.21 -2.68", "Si -4.92 -1.51 -2.67", "Si 5.95 -1.51 -2.67", "Si 0.52 -1.52 -2.98", "Si 3.24 1.20 -2.98", "Si -2.20 -4.24 -2.98", "Si -0.82 2.54 -4.08", "Si -3.59 -0.13 -4.08", "Si 4.61 -2.90 -4.08", "Si 1.85 5.30 -4.08", "Si 1.90 -0.18 -4.31", "Si -0.86 -2.85 -4.31", "Si 4.57 2.58 -4.31", "Si 0.50 1.22 -5.55", "Si -2.26 -1.46 -5.55", "Si 3.29 -1.57 -5.55", "Si 0.53 -4.25 -5.55", "Si -0.86 -0.14 -6.91"]}, "run_times": ["r²SCAN relaxation in VASP (176 atoms): 1,310 s on 32 vCPUs (Intel Xeon).", "single points of a free atom or molecule in VASP, in several spin states (r²SCAN) (1 atoms): 32 s on 16 vCPUs (AMD EPYC).", "a leg of a r²SCAN trajectory in VASP, 4 runs (177 atoms): 5,336 to 7,460 s each on 32 vCPUs (AMD EPYC).", "single points in VASP (r²SCAN, r²SCAN+rVV10, PBEsol, RPBE), 2 runs (176 to 177 atoms): 286 to 513 s each on 32 vCPUs (AMD EPYC).", "single points of a free atom or molecule in VASP, in several spin states (r²SCAN, r²SCAN+rVV10, PBEsol, RPBE) (1 atoms): 54 s on 16 vCPUs (AMD EPYC).", "r²SCAN single point in VASP, with Bader's charges by critic2 (176 atoms): 283 s on 32 vCPUs (AMD EPYC).", "single points in VASP (r²SCAN, HSE06), 2 runs (176 to 177 atoms): 1,723 to 2,032 s each on 32 vCPUs (AMD EPYC).", "single points of a free atom or molecule in VASP, in several spin states (r²SCAN, HSE06) (1 atoms): 52 s on 16 vCPUs (AMD EPYC)."]}